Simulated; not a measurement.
{"reaction": "Hf(CH3)2I2 + Al(CH3)3 → Hf(CH3)3I + Al(CH3)2I", "what": "Exchange of ligands in the gas: I on Hf changes places with CH3 on the Al of Al(CH3)3.", "about": "One reaction of two uncharged molecules in the gas. The first is a precursor for atomic layer or chemical vapour deposition, a fragment of one or the product of its earlier exchanges, and the other a co-reactant, etchant, by-product or radical that it may meet. Such reactions run where doses overlap, and are only analogues of those on a surface. The reaction was listed by rule, so the same pair may react faster in another way, and its molecules may never have been made. Each is taken as a monomer, though some, such as BH3 and many of Al's, dimerise. Formulas show which atoms are joined, and no multiple bonds.", "method": {"program": "PySCF 2.15.1, in Gaussian basis sets with density fitting. Elements beyond Kr have scalar-relativistic core potentials, and lighter ones no relativity.", "search": "The learned potential OrbMol-v2 searched each molecule's shapes, conformers and spins. It sought the path from random guesses with the bonds half made, and by drawing the free molecules together, and followed each saddle down on both sides. Isomers of one complex are taken to interconvert freely.", "structures": "The lowest few forms of each molecule and the lowest path's saddles were relaxed in ωB97X-D3(BJ), in def2-TZVP with def2-SVP on C and H. So were that path's intermediates, and the reactants' complex and the deepest one where the potential binds them by over 34 kJ/mol, in one whole spin. That functional also gave the harmonic vibrations (by finite differences), the dipoles, the Mayer bond orders and the Hirshfeld charges, whose free atoms are spherical, spin-restricted Hartree–Fock ones.", "energies": "Single points on those structures in def2-TZVPD, with no counterpoise correction. ωB97M-V is the main method, and each molecule has the spin that is lowest in it. Open shells are unrestricted, and so is a singlet saddle, pair's complex or molecule with a partly filled d shell, where ωB97X-D3(BJ) finds that lower. Those states were tested for stability only in that functional, from which the others start. The d⁰ molecules of Cr, Ru and Os were tested too, unless a doubt says otherwise, but are taken as open shells only where all four functionals prefer that by 8 kJ/mol or more, since exact exchange favours it. Other singlet molecules are restricted and untested. r²SCAN has no exact exchange, and usually puts barriers too low. Spin–orbit coupling is left out, but for the levels of free O, OH and halogen atoms, which are from separate first-order PBE0 runs in our DFT code.", "CCSD(T)": "On restricted Hartree–Fock orbitals with a frozen core, in def2-TZVPP, plus MP2's change on going to def2-QZVPP. It isn't extrapolated to a complete basis. Transition metals' outer s and p shells, and the d shells of Ga to Br and In to I, are correlated in these valence bases with no counterpoise correction, which overbinds their saddles and complexes (by up to 26 kJ/mol, or 39%, in a few tests in MP2).", "thermal_terms": "Ideal gases at 1 bar, of rigid rotors with unscaled harmonic vibrations, each in one conformer. The entropy of modes under about 100 cm⁻¹ is damped by Grimme's formula. All the methods share these terms.", "rates": "Transition-state theory from the free reactants over each saddle, with Eckart's tunnelling. That is in series with their meeting, as hard spheres 5 Å across, and with the products' parting, by detailed balance with such a meeting (or for a single product, with its falling apart at kT/h). They're forward rates, in the limit of high pressure, with any complex in a steady state. An error of 10 kJ/mol changes one eightfold at 300 °C. The shared entropies' error can be tenfold too, and isn't in the spread."}, "known_errors": ["Against measurements on small molecules, ωB97M-V missed three of our five marks. Its reaction enthalpies are off by 7 kJ/mol on average (8%) in 27 cases with no transition metal, which passed, and by 20 (24%) in 14 with one, which missed. Its 16 rates of abstraction are off threefold on average, which passed. Its 12 other rates are off twentyfold, and their changes between like cases by 106%, which missed. The worst are its only two of transition metals: Ti(NMe2)4 with NH3 is ten million times too slow, for no known reason, and Fe(CO)4 with H2, which changes spin, 20,000 times too fast. Its 20 activation energies are off by 7 kJ/mol (42%), which missed. In that order CCSD(T), which lacks that Ti case, is off by 6%, 16%, elevenfold, eightfold and 21%. Four more cases have no calculated rate. Nearly all the rates are of silanes and germanes, and none is of Mo, W, Ru, Rh or Ir, nor of an exchange between centres, a silylation, an addition to an oxo or a transfer of O.", "In 47 random cases with a rate, most of them small, a separate search from other random starts gave one over ten times higher in 1 (2%), by 300,000 times, and over ten times lower in 2.", "DFT refines only the potential's lowest saddle for a stage, unless that fails. "], "molecules": {"Hf(CH3)2I2": {"spin": "singlet", "reacting_bonds": ["Hf–I 2.67 Å, order 1.13"], "charges_e": ["Hf +0.60"], "dipole_D": 1.49, "symmetry_number": 2}, "Al(CH3)3": {"spin": "singlet", "reacting_bonds": ["Al–C 1.96 Å, order 1.05"], "dipole_D": 0.01, "symmetry_number": 6}, "Hf(CH3)3I": {"spin": "singlet", "reacting_bonds": ["Hf–C 2.20 Å, order 1.04"], "charges_e": ["Hf +0.70"], "dipole_D": 1.69, "symmetry_number": 3}, "Al(CH3)2I": {"spin": "singlet", "reacting_bonds": ["Al–I 2.47 Å, order 1.13"], "charges_e": ["Al +0.53"], "dipole_D": 2.25, "symmetry_number": 2}}, "reaction_enthalpy_at_298_K_kJ_mol": {"ωB97M-V": 28.6, "PW6B95-D3(BJ)": 32.3, "PBE0-D3(BJ)": 29.4, "r²SCAN-D4": 29.9, "CCSD(T)": 33.2, "range": "4.6 kJ/mol, 15% of their mean size", "signs": "agree"}, "of_which_zero_point_kJ_mol": -2.9, "reaction_entropy_at_298_K_J_mol_K": 19.0, "ωB97M-V_reaction_free_energy_at_1_bar_kJ_mol": {"100 °C": 21.6, "200 °C": 19.9, "300 °C": 18.2, "400 °C": 16.5}, "paths": [{"whole_spin": "singlet", "tries": 88, "path": "The lowest found. A lower one may exist.", "stages": [{"no_barrier": "On the potential the free products can fall together into the reactants' complex with no barrier. ωB97X-D3(BJ) single points at 21 places on that approach, from +4 to -149 kJ/mol over those molecules in their lowest spins, show none over 4 kJ/mol, though one between two of them wouldn't show, and that functional and basis tend to bind more than ωB97M-V does."}], "lowest_complexes_found": [{"what": "the reactants' complex", "enthalpy_over_the_free_reactants_at_298_K_kJ_mol": {"ωB97M-V": -71.7, "PW6B95-D3(BJ)": -82.9, "PBE0-D3(BJ)": -76.3, "r²SCAN-D4": -68.3, "range": "14.6 kJ/mol, 20% of their mean size", "signs": "agree"}, "entropy_at_298_K_J_mol_K": -208.3, "parting": ["Hf–I 2.70 Å, order 1.20", "Al–C 2.04 Å, order 0.72"], "forming": ["Hf–C 2.55 Å, order 0.45", "Al–I 4.58 Å, order 0.00"], "other_bonds_between_the_two": ["Hf–Al 2.64 Å, order 0.29", "Hf–C 2.56 Å, order 0.45", "C–Al 2.03 Å, order 0.73"], "charge_on_the_first_reactants_atoms_e": -0.1}]}], "rates": {"no_saddle": "The methods enter only by the reaction's free energy, so their agreement says nothing of the rate's error.", "°C": [100, 200, 300, 400], "log10_rate_constant_cm3_per_molecule_and_s": {"ωB97M-V": [-12.7, -11.8, -11.3, -10.9], "PW6B95-D3(BJ)": [-13.2, -12.3, -11.6, -11.1], "PBE0-D3(BJ)": [-12.8, -11.9, -11.3, -10.9], "r²SCAN-D4": [-12.9, -12.0, -11.4, -11.0], "CCSD(T)": [-13.4, -12.4, -11.7, -11.2], "range": [0.7, 0.6, 0.4, 0.3]}, "ωB97M-V_log10_chance_per_collision": [-3.2, -2.3, -1.8, -1.4], "ωB97M-V_limited_at_300_°C_by": "the products' parting, so this is only a ceiling, and the need to line up can make the real rate far lower"}, "run_times": ["search over shapes, conformers and spins, with the learned potential OrbMol-v2, 4 runs (10 to 14 atoms): 20 to 26 s each on 4 vCPUs (AMD EPYC, Intel Xeon).", "ωB97X-D3(BJ) relaxations and vibrations, and single points in four functionals, in PySCF, 2 runs (11 to 14 atoms): 419 to 446 s each on 8 vCPUs (AMD EPYC).", "ωB97X-D3(BJ) relaxations and vibrations, and single points in four functionals, in PySCF, 2 runs (10 to 13 atoms): 277 to 320 s each on 4 vCPUs (AMD EPYC).", "search for a reaction's path, with the learned potential OrbMol-v2 (24 atoms): 1,060 s on 16 vCPUs (AMD EPYC).", "ωB97X-D3(BJ) single points along a path, in PySCF (24 atoms): 639 s on 16 vCPUs (AMD EPYC).", "ωB97X-D3(BJ) relaxation of a complex, its vibrations, and single points in four functionals, in PySCF (24 atoms): 2,671 s on 16 vCPUs (AMD EPYC).", "CCSD(T) in a triple-zeta basis, and MP2 in that and a quadruple-zeta one, in PySCF, 2 runs (11 to 14 atoms): 2,515 to 2,542 s each on 16 vCPUs (Intel Xeon).", "CCSD(T) in a triple-zeta basis, and MP2 in that and a quadruple-zeta one, in PySCF, 2 runs (10 to 13 atoms): 258 to 398 s each on 8 vCPUs (AMD EPYC)."]}